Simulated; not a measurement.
{"property": "segregation of a dopant, solute or vacancy to a planar fault", "host": "InP", "host_structure": "zinc-blende", "fault": "intrinsic stacking fault on (1 1 1)", "guest": "As on a site of P, neutral", "series": ["Guests on sites of P at the intrinsic stacking fault on (1 1 1) in zinc-blende InP"], "definition": "A segregation energy is that of the cell with the guest at a site, less that with it at the reference, 13.3 Å from the fault's middle. A negative one means that the fault binds the guest. The record is for this charge alone, which needn't be the stable one.", "method": "r²SCAN in VASP 6.6.1, with plane waves and PAW, in a fixed periodic cell of 192 sites, in which the faults lie 27 Å apart and the guest 14.6 Å from its images. The learned potential PET-MAD, which knows no charge, relaxed 20 starts, with the guest or its neighbours pushed off each site. r²SCAN relaxed every atom, from each ideal site, shaken and without symmetry. It took the PAW files P, In and As, and our own optimiser moved the atoms. Any Bader charges are critic2's, on VASP's grid, and any moments are within the PAW spheres. The plane waves had a cutoff of 350 eV, with Gaussian smearing of 0.01 eV, and energies are taken to zero width. The k-mesh was 2×2×1, shifted off Γ. Each final structure was run with and without spin, unless it had closed shells and a gap of over 0.4 eV, and the lower state kept. HSE06 and PBEsol repeated the main sites as single points on r²SCAN's structures, at 350 and 350 eV. The structures were scaled by 0.998 for PBEsol, which brings the pure host to that functional's own volume. HSE06 began from r²SCAN's spin, at the one k-point (¼, ¼, ¼) and with a coarser grid for the orbitals, and its energies add r²SCAN's change from those to its own mesh and grid. There is no spin–orbit coupling, and no vibration or temperature. Neighbours are listed out to 3.14 Å, or to 1.22 times the nearest one's distance if that is more. The clean fault's and the perfect crystal's values are from smaller cells, with their own meshes and cutoffs.", "known_errors": "No segregation energy has been checked against a measurement. Wider or longer cells moved ten guests' energies by 0.003 eV (3%) on average, and at most by 0.019. A search with about three times the starts, and harder shakes, changed one of 32 cases drawn at random by over 0.01 eV: an interstitial H, by 0.08. None of those guests had a lone pair. Any checks and tests that are quoted were made in another program, our DFT code, on like cells. On 33 cases in semiconductors, the two programs' segregation energies differed on average by 0.005 eV (2%) in r²SCAN and 0.004 (2%) in HSE06, and at most by 0.04 of 1.5 eV.", "segregation_energy_on_the_site_nearest_the_fault's_middle_eV": {"r2SCAN": 0.0, "HSE06": 0.001, "PBEsol": 0.0}, "agreement": "Every method is within 0.01 of zero.", "lowest_site_near_the_fault": {"height_ang": 3.01, "segregation_energy_eV": {"r2SCAN": -0.001, "HSE06": 0.0, "PBEsol": 0.0}}, "sites": [{"height_ang": -0.43, "segregation_energy_eV": {"r2SCAN": 0.0, "HSE06": 0.001, "PBEsol": 0.0}, "r2SCAN": {"without_the_guest": {"stacking": "hexagonal", "neighbours_ang": "3 In at 2.576, 1 In at 2.581"}, "neighbours_ang": "3 In at 2.631, 1 In at 2.637", "move_off_the_site_ang": 0.01, "bader_charge_e": -0.8, "gap_on_a_mesh_that_misses_the_band_edges_eV": 1.8}}, {"height_ang": 3.01, "segregation_energy_eV": {"r2SCAN": -0.001, "HSE06": 0.0, "PBEsol": 0.0}, "r2SCAN": {"without_the_guest": {"stacking": "hexagonal", "neighbours_ang": "3 In at 2.574, 1 In at 2.581"}, "neighbours_ang": "3 In at 2.629, 1 In at 2.638", "move_off_the_site_ang": 0.0, "bader_charge_e": -0.7, "gap_on_a_mesh_that_misses_the_band_edges_eV": 1.81}}, {"height_ang": -3.87, "segregation_energy_eV": {"r2SCAN": 0.001}, "r2SCAN": {"without_the_guest": {"stacking": "cubic", "neighbours_ang": "4 In at 2.576"}, "neighbours_ang": "4 In at 2.631", "move_off_the_site_ang": 0.01, "bader_charge_e": -0.8, "gap_on_a_mesh_that_misses_the_band_edges_eV": 1.81}}, {"height_ang": -10.74, "segregation_energy_eV": {"r2SCAN": 0.0}, "r2SCAN": {"without_the_guest": {"stacking": "cubic", "neighbours_ang": "4 In at 2.575"}, "neighbours_ang": "4 In at 2.630", "move_off_the_site_ang": 0.0, "bader_charge_e": -0.7, "gap_on_a_mesh_that_misses_the_band_edges_eV": 1.81}}, {"height_ang": 13.31, "role": "the reference", "stands_at_eV": 0.0, "r2SCAN": {"without_the_guest": {"stacking": "cubic", "neighbours_ang": "4 In at 2.575"}, "neighbours_ang": "4 In at 2.630", "move_off_the_site_ang": 0.01, "bader_charge_e": -0.7, "gap_on_a_mesh_that_misses_the_band_edges_eV": 1.82}}], "change_in_the_fault's_energy_for_each_percent_of_those_sites_mJ_per_m2": {"about": "It's an estimate for dilute guests spread at random, with no segregation. One part sums the energies on the 3 atomic planes of P nearest the fault, and is uncertain by about 0.2, from the reference alone. The other is from the fault's own stress, as each per cent changes the lattice by +0.029%, taken as alike along all axes.", "r2SCAN": 0.1, "its_parts": {"from_the_sites": 0.0, "from_the_lattice": 0.1}}, "relaxation_volume_at_the_reference_from_the_cell's_pressure_r2SCAN_ang3": 4.6, "clean_fault_r2SCAN": {"energy_mJ_per_m2": 17.8, "expansion_along_the_normal_ang": 0.016, "volume_for_each_site_ang3": 26.3}, "perfect_crystal_r2SCAN": {"space_group": "F-43m (216)", "unstrained_cell_to_which_the_indices_refer": {"a_ang": 5.946, "b_ang": 5.946, "c_ang": 5.946, "alpha": 90.0, "beta": 90.0, "gamma": 90.0}, "bulk_modulus_at_fixed_shape_and_sites_GPa": 70, "unstrained_gap_on_its_own_denser_mesh_eV": 0.94}, "structures_r2SCAN": {"about": "The atoms are those nearest the guest, in Å from it, with z along the fault's normal.", "cell_ang": [[12.614, -7.283, 0.0], [0.0, 14.566, 0.0], [0.0, 0.0, 27.482]], "at_a_height_of_-0.43_ang": ["As 0.000 0.000 0.000", "In 2.145 1.239 0.886", "In -2.146 1.237 0.886", "In -0.002 -2.478 0.886", "In -0.001 0.000 -2.637", "P 2.109 3.654 0.005", "P 4.219 0.000 0.006", "P 2.108 -3.655 0.007", "P -2.112 3.654 0.006", "P -2.111 -3.655 0.006", "P -4.221 0.000 0.006", "P 2.111 1.219 -3.454", "P -0.001 -2.440 -3.453", "P -2.113 1.219 -3.453", "P 2.108 1.218 3.462", "P -0.002 -2.438 3.463", "P -2.113 1.219 3.463", "In -0.002 0.000 4.295"], "at_the_reference": ["As 0.000 0.000 0.000", "In -2.146 -1.238 0.880", "In -0.002 2.477 0.881", "In 2.144 -1.239 0.881", "In -0.002 0.000 -2.631", "P 4.217 0.000 0.003", "P 2.108 3.654 0.004", "P 2.107 -3.654 0.004", "P 2.109 1.219 -3.445", "P -2.111 -3.654 0.003", "P -0.003 -2.439 -3.445", "P -2.115 1.219 -3.444", "P -2.112 3.654 0.004", "P -4.222 0.001 0.004", "P 2.107 -1.218 3.454", "P -2.112 -1.218 3.452", "P -0.002 2.436 3.453"]}, "run_times": ["r²SCAN relaxation of the perfect crystal, in VASP (2 atoms): 128 s on 16 vCPUs (AMD EPYC).", "r²SCAN relaxation of a fault, with single points of it and of the perfect crystal, in VASP (16 atoms): 157 s on 32 vCPUs (AMD EPYC).", "a search of a guest's sites and forms on the learned potential PET-MAD (192 atoms): 73 s on 16 vCPUs (Intel Xeon).", "r²SCAN runs of the wide cell without a guest, in VASP, 2 runs (192 atoms): 557 to 2,124 s each on 32 vCPUs (AMD EPYC).", "r²SCAN relaxation and single point of a guest at one site, in VASP, 5 runs (192 atoms): 1,073 to 1,863 s each on 32 vCPUs (AMD EPYC, Intel Xeon).", "HSE06 single points on r²SCAN's structures, in VASP, 3 runs (192 atoms): 2,856 to 3,353 s each on 32 vCPUs (AMD EPYC, Intel Xeon).", "PBEsol search for the perfect crystal's volume, in VASP (2 atoms): 20 s on 16 vCPUs (AMD EPYC).", "PBEsol single points on r²SCAN's structures, in VASP, 3 runs (192 atoms): 280 to 408 s each on 32 vCPUs (AMD EPYC, Intel Xeon)."]}